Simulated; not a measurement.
{"film": "amorphous In–Ga–Mg oxide (In:Ga:Mg = 1:1:1)", "defect": "one H in an oxygen vacancy", "series": "Single H atoms in oxygen vacancies in amorphous In–Ga–Mg oxide (In:Ga:Mg = 1:1:1), from site to site", "method": "Plane-wave PAW DFT in our DFT code, at the one k-point (¼, ¼, ¼) and at the film's own fixed lattice. r²SCAN found the structures, with the middle of a smooth cutoff at 330 eV in the searches and then at 540 eV. HSE06, DD-PBE0 and HISS are single points at those structures, at 510 eV. DD-PBE0 has 1/ε∞ = 0.3 of exact exchange, by the film's calculated ε∞, and HISS is a double range-separated hybrid. An even number of electrons was relaxed without spin, and then tested for a lower magnetic state in r²SCAN, but in the hybrids only at saddles with a narrow gap. \"HSE06, relaxed\" is no single point, but has each structure converged again in HSE06. At each charge DFT relaxed starting structures about the site, and for a full shell that stayed there a learned potential proposed more. The lowest form at the site was taken, which needn't be the lowest in the cell. Where hops were searched, it then settled, step by step, into any lower minimum that it reaches with its electrons kept, either over less than 0.2 eV or, if that minimum is no hop away, by a way no higher than its lowest hop. Values are for the settled form unless they say otherwise. Only forms with the H on metal were searched, and a hydroxyl beside trapped electrons may lie lower, as one did by 1.1 eV in r²SCAN in a cell of amorphous SnO₂. Further electrons count as the defect's if a metal within 4.2 Å of the H has a good share of them, so their trap may be a new bond beside it. Some starts at −1 moved metals, an O or the H by 1 to 3 Å to make room for one, and how fast such a form arises is unknown. The learned potential followed up only the first round of those starts, and only where that gave a new or lower form. A hop moves an O or H by over 1.5 Å to another site, or changes what an H is bonded to. It keeps any trapped electrons at every minimum and saddle on its way, and in r²SCAN has a barrier back of at least 0.15 eV. Its barrier is r²SCAN's highest saddle over the start, with no zero-point energy or correction for images. Where it has several, those within 0.1 eV of that one were tested too, and some lower ones, as where its prefactor is large. Its rate adds the waiting time over any of them that lengthens the wait by a quarter or more in some method. An untested one may still be the slowest. A rate is along that one way, and counts no time in any minimum but the start. A hop's end may fall further. A single hop may be undone, so these aren't the activation energies of diffusion. Climbing-image nudged elastic bands (NEBs) ran towards the likeliest neighbouring minima. A saddle was sought at each hump, and any that converged was relaxed down both sides, until saddles, or NEBs with no hump, joined the two ends, or a few rounds had run. The lowest hops found are given, with each sort of end in turn. Rates are from harmonic transition-state theory with quantum modes and no thermal expansion, times Skodje and Truhlar's tunnelling factor for a parabolic barrier. A prefactor is one saddle's rate divided by exp(−barrier/kT), so it includes the zero-point energy, which the barrier leaves out. Every method's rate has r²SCAN's prefactor, in which any other mode within 15 cm⁻¹ of zero counts as 15. The modes are the whole cell's, at the lower cutoff. Structures and charges are r²SCAN's. A metal counts as bonded to O and to H within 2.65 and 2.45 Å for In, 2.35 and 2.2 Å for Ga and 2.65 and 2.45 Å for Mg. A bond to O is broken or made if it passes that by 0.15 Å on both sides. Coordinates are in Å from the O, the vacant site, the H or the middle of two H.", "film's_making": "The film is modelled by 6 cubic and periodic cells of 154 atoms, with no surface and no hydrogen of their own. They're fully oxidised (In at +3, Ga at +3, Mg at +2), so no cation dopes them, and they have no carriers. A learned potential cooled each from a melt, at 30 K/ps from 1,900 to 700 K, at no pressure. Its cations began mixed at random, and cells so small can't show whether they would separate. r²SCAN relaxed the cells to zero pressure, though a cube keeps a shear stress, mostly of 1 to 2 GPa, and aged them: it put a vacancy (neutral, and +2) or a proton at each O, or a hydride beside each metal atom, relaxed, undid that and relaxed again, and kept forms that were over 0.04 eV lower with no O–O or metal–metal bond. A wider search can still find lower ones. A sputtered or ALD film isn't made so, and its structure may differ.", "known_errors": "A random sample of defects was repeated, across some tens of amorphous oxides of In or Sn with various other cations. At the same structures, 55 r²SCAN barriers differed in VASP by 0.04 eV (root mean square; 5% of their mean). Against the RPA at the same structures, 227 barriers differed by 14% of their mean in r²SCAN, 8% in HSE06, 7% in DD-PBE0 and 18% in HISS (root mean squares). On average r²SCAN's were 7% lower, and HISS's 7% higher. The following tests are of the same methods in amorphous In–Ga–Zn oxides, and not in this film. At 34 sites r²SCAN's search was repeated with twice the effort and another seed. Of their 50 lowest barriers, 37 stayed within 0.05 eV. The rest moved by a median of 24%, and three several-fold, mostly as the defect began in another form. At the full cutoff and with opposite finite differences, 12 hops' r²SCAN prefactors moved by 0.08 of a decade (root mean square; 20%), but the harmonic approximation itself wasn't tested. Converged again in cells eight times as large, in r²SCAN at the lower cutoff, 61 barriers moved by 0.10 eV (root mean square; 12% of their mean), and most where the defect rearranges the film widely. Nine more had saddles whose filled level lay over r²SCAN's conduction edge or within 0.3 eV of it, and at least four of those ionised. Even with their electrons kept at the defect, the nine fell by 25% on average (17% in HSE06 at those structures), and two by over 75%.", "lab_check": "Nothing that this method gives for defects in this film has been checked against measurements. Against six measured amorphous oxides with Sn or Mg, HSE06's gaps were on average 31% too narrow, and HISS's and DD-PBE0's 12 and 15% off (root mean squares). What follows is of the same method in oxides of In, Ga and Zn alone. We found no measured barrier or rate that is known to be this defect's, so these values are unchecked. Models of films' anneals and transistors' drift that were built on like calculations have missed their tests against measurements.", "cell": {"atoms": "In22 Ga22 Mg22 O88", "side_Å": 12.46, "film's_density_g/cm³": 5.2}, "site": "cell 4, site 106 (InGa2Mg), an O that was chosen at random, apart from its cell's others", "charges": [{"charge": "+1", "start": {"vacant_O_site_in_the_perfect_film": {"its_metals_(and_how_many_O_each_has)": "Ga at 1.84 Å (4 O), Ga at 1.95 Å (4 O), In at 2.17 Å (5 O), Mg at 2.25 Å (5 O)", "Bader_charge_e": -1.36, "electron's_potential_energy_over_the_mean_at_O_eV": -1.02}, "hydrogen_is": "H on metal", "hydrogen": [{"nearest_O_Å": 2.572, "its_metals": "In at 1.78 Å (3 O)", "Bader_charge_e": -0.44}]}, "search": "67 relaxations at neighbouring places, 40 NEBs and 40 saddles", "hops": [{"hop": "from H on metal to a hydroxyl", "saddles_on_the_way": 7, "H_moves_Å": [2.48], "film's_change": {"furthest_move": "In by 1.55 Å", "move_over_0.5_Å": "3 In, 3 Ga, 2 Mg and 6 O", "bonds_broken": "5 In–O, 4 Ga–O and 3 Mg–O", "bonds_made": "6 In–O, 2 Ga–O and 4 Mg–O"}, "saddle": {"its_unstable_mode_moves_most": "H", "hydrogen": [{"nearest_O_Å": 1.537, "its_metals": "Ga at 1.85 Å (3 O), In at 2.21 Å (4 O), Mg at 2.35 Å (4 O)", "Bader_charge_e": -0.09}], "atoms_within_3.5_Å_of_the_moving_H_xyz": "H 0.00 0.00 0.00; O -0.90 0.05 1.24; Ga 1.55 -0.24 -0.97; In -1.36 0.70 -1.60; Mg -0.40 1.87 1.38; O 1.02 -1.81 1.93; O -1.25 2.54 -0.25; O 1.53 -2.17 -1.16; O 2.92 0.02 0.33; Ga 0.69 -2.85 0.47; O -0.94 -2.95 -0.32; Mg -2.89 -0.13 1.24; O -1.61 -1.18 -2.51; O -3.20 0.82 -0.58; In -0.72 -0.91 3.18; O 1.39 2.66 1.57", "imaginary_wavenumber_cm⁻¹": 1125}, "end": {"hydrogen_is": "a hydroxyl", "hydrogen": [{"nearest_O_Å": 0.973, "next_O_Å": 1.88, "between_those_O_Å": 2.64, "nearest_O's_metals": "Mg at 1.93 Å (4 O), Mg at 2.04 Å (5 O), In at 2.20 Å (6 O)", "Bader_charge_e": 0.61}], "trapped_electrons": {"of_the_highest_filled_level": "Ga with 3 O has 23% (and gains 0.72 e), In with 4 O has 15% (and gains 0.46 e)", "closest_of_those_metals": "Ga–In at 2.80 Å, against 3.60 in the perfect film"}}, "end_over_the_start_eV": {"r²SCAN": -0.52, "HSE06": -0.62, "DD-PBE0": -0.64, "HISS": -0.73, "HSE06, relaxed": -0.61}, "barrier_eV": {"r²SCAN": 0.94, "HSE06": 1.0, "DD-PBE0": 1.02, "HISS": 1.01, "HSE06, relaxed": 1.01}, "barrier's_range_across_methods": {"eV": 0.08, "percent_of_their_mean": 8}, "repeats": [{"method": "Exact exchange with RPA correlation in our DFT code, on r²SCAN's orbitals, with a screening cutoff of 200 eV and at the same k-point and structures. The program warns of so coarse a mesh, but in one InGaZnO₄ cell a 2×2×2 one moved a level and two barriers by under 0.01 eV (about 1% of a barrier).", "barrier_eV": 1.16}], "zero-point_change_eV": -0.04, "other_saddles_that_slow_it": [{"over_r²SCAN's_highest_eV": {"r²SCAN": -0.08, "HSE06": -0.09, "DD-PBE0": -0.13, "HISS": -0.22}, "imaginary_wavenumber_cm⁻¹": 120, "zero-point_change_eV": 0.02, "prefactor_THz": {"100 °C": 0.74, "250 °C": 0.94, "400 °C": 1.1}}], "rates": {"100 °C": {"prefactor_THz": 14.0, "log10_of_the_rate_per_second": {"r²SCAN": 0.0, "HSE06": -0.7, "DD-PBE0": -0.8, "HISS": -0.5, "HSE06, relaxed": -0.8}, "range_in_decades": 0.8, "H's_rate_over_D's": 1.5}, "250 °C": {"prefactor_THz": 6.8, "log10_of_the_rate_per_second": {"r²SCAN": 3.4, "HSE06": 2.9, "DD-PBE0": 2.8, "HISS": 3.1, "HSE06, relaxed": 2.8}, "range_in_decades": 0.6, "H's_rate_over_D's": 1.3}, "400 °C": {"prefactor_THz": 5.2, "log10_of_the_rate_per_second": {"r²SCAN": 5.3, "HSE06": 4.9, "DD-PBE0": 4.9, "HISS": 5.1, "HSE06, relaxed": 4.9}, "range_in_decades": 0.4, "H's_rate_over_D's": 1.3}}, "notes": ["Its rates, and H's over D's (in r²SCAN), count the other saddle given too, while the barrier and the prefactor beside them are those of r²SCAN's highest alone. A height over it is from single points at both saddles, as the search left them, with spin tested only at a narrow gap. Relaxed HSE06 takes HSE06's."]}, {"hop": "from H on metal to a hydroxyl", "saddles_on_the_way": 1, "H_moves_Å": [2.52], "film's_change": {"furthest_move": "In by 0.66 Å", "move_over_0.5_Å": "1 In", "bonds_broken": "2 In–O", "bonds_made": "1 In–O"}, "saddle": {"its_unstable_mode_moves_most": "H", "hydrogen": [{"nearest_O_Å": 1.564, "its_metals": "In at 1.72 Å (3 O)", "Bader_charge_e": -0.03}], "atoms_within_3.5_Å_of_the_moving_H_xyz": "H 0.00 0.00 0.00; O -0.95 -1.03 -0.70; In -0.78 1.47 0.44; Mg 0.25 -2.44 0.00; O 1.98 -1.31 1.19; Ga 0.71 -0.93 2.59; O -0.32 -2.25 1.95; Ga -1.50 -0.85 -2.47; O 2.91 0.61 -0.71; O -0.70 0.68 -3.07; O -2.57 1.45 1.58; O -0.79 3.15 -0.86; O -0.15 0.60 3.32; Mg 2.65 -0.89 -1.95; Mg -2.68 -2.11 -0.15; Ga 3.32 -0.06 0.96; O 1.51 -2.48 -1.94", "imaginary_wavenumber_cm⁻¹": 1075}, "end": {"hydrogen_is": "a hydroxyl", "hydrogen": [{"nearest_O_Å": 0.967, "next_O_Å": 2.31, "between_those_O_Å": 2.7, "nearest_O's_metals": "Ga at 2.06 Å (5 O), Mg at 2.08 Å (6 O), Mg at 2.18 Å (5 O)", "Bader_charge_e": 0.52}], "trapped_electrons": {"of_the_highest_filled_level": "In with 3 O has 35% (and gains 0.98 e)"}}, "end_over_the_start_eV": {"r²SCAN": 0.28, "HSE06": 0.23, "DD-PBE0": 0.27, "HISS": 0.39, "HSE06, relaxed": 0.23}, "barrier_eV": {"r²SCAN": 1.58, "HSE06": 1.58, "DD-PBE0": 1.62, "HISS": 1.7, "HSE06, relaxed": 1.55}, "barrier's_range_across_methods": {"eV": 0.15, "percent_of_their_mean": 9}, "zero-point_change_eV": -0.02, "rates": {"100 °C": {"prefactor_THz": 99.0, "log10_of_the_rate_per_second": {"r²SCAN": -7.3, "HSE06": -7.3, "DD-PBE0": -7.9, "HISS": -9.0, "HSE06, relaxed": -6.9}, "range_in_decades": 2.0, "H's_rate_over_D's": 2.3}, "250 °C": {"prefactor_THz": 63.0, "log10_of_the_rate_per_second": {"r²SCAN": -1.4, "HSE06": -1.4, "DD-PBE0": -1.8, "HISS": -2.6, "HSE06, relaxed": -1.1}, "range_in_decades": 1.4, "H's_rate_over_D's": 1.7}, "400 °C": {"prefactor_THz": 54.0, "log10_of_the_rate_per_second": {"r²SCAN": 1.9, "HSE06": 1.9, "DD-PBE0": 1.6, "HISS": 1.0, "HSE06, relaxed": 2.1}, "range_in_decades": 1.1, "H's_rate_over_D's": 1.6}}}, {"hop": "H moves among the metals", "saddles_on_the_way": 2, "H_moves_Å": [3.57], "film's_change": {"furthest_move": "O by 0.99 Å", "move_over_0.5_Å": "1 O, 1 Ga and 1 In", "bonds_broken": "3 In–O and 1 Ga–O", "bonds_made": "2 In–O and 1 Ga–O"}, "saddle": {"its_unstable_mode_moves_most": "H", "hydrogen": [{"nearest_O_Å": 2.263, "its_metals": "Mg at 1.90 Å (4 O), Ga at 2.08 Å (4 O), Mg at 2.36 Å (5 O)", "Bader_charge_e": -0.63}], "atoms_within_3.5_Å_of_the_moving_H_xyz": "H 0.00 0.00 0.00; Mg -1.25 1.42 0.03; Ga -0.99 -1.72 -0.64; O 2.15 -0.33 -0.62; O -2.19 -0.30 -0.63; O -0.32 -2.05 1.09; Mg 1.94 1.23 0.52; O 0.43 2.49 0.39; Mg 1.76 -1.63 1.14; Ga 1.63 -0.95 -2.27; O 0.24 -2.14 -2.08; In -1.68 -0.90 2.33; O 2.16 0.08 2.11", "imaginary_wavenumber_cm⁻¹": 351}, "end": {"hydrogen_is": "H on metal", "hydrogen": [{"nearest_O_Å": 2.426, "its_metals": "In at 1.76 Å (4 O), Mg at 1.78 Å (4 O)", "Bader_charge_e": -0.53}]}, "end_over_the_start_eV": {"r²SCAN": 0.88, "HSE06": 0.85, "DD-PBE0": 0.84, "HISS": 0.82, "HSE06, relaxed": 0.84}, "barrier_eV": {"r²SCAN": 2.2, "HSE06": 2.17, "DD-PBE0": 2.18, "HISS": 2.24, "HSE06, relaxed": 2.14}, "barrier's_range_across_methods": {"eV": 0.1, "percent_of_their_mean": 4}, "zero-point_change_eV": -0.01, "rates": {"100 °C": {"prefactor_THz": 17.0, "log10_of_the_rate_per_second": {"r²SCAN": -16.5, "HSE06": -16.0, "DD-PBE0": -16.2, "HISS": -17.0, "HSE06, relaxed": -15.7}, "range_in_decades": 1.3, "H's_rate_over_D's": 1.4}, "250 °C": {"prefactor_THz": 17.0, "log10_of_the_rate_per_second": {"r²SCAN": -8.0, "HSE06": -7.7, "DD-PBE0": -7.8, "HISS": -8.4, "HSE06, relaxed": -7.4}, "range_in_decades": 0.9, "H's_rate_over_D's": 1.3}, "400 °C": {"prefactor_THz": 16.0, "log10_of_the_rate_per_second": {"r²SCAN": -3.3, "HSE06": -3.0, "DD-PBE0": -3.1, "HISS": -3.6, "HSE06, relaxed": -2.8}, "range_in_decades": 0.7, "H's_rate_over_D's": 1.3}}}]}], "note_on_the_runs": "A run of rough relaxations has up to four, with the time of all and the steps of the longest.", "run_times": ["rough r²SCAN relaxations of a search, in our DFT code, 27 runs (154 atoms): 312 to 1,830 s each on 4 vCPUs (AMD EPYC, Intel Xeon).", "rough r²SCAN bands, with their saddles and descents, in our DFT code, 40 runs (154 atoms): 100 to 2,495 s each on 4 vCPUs (AMD EPYC, Intel Xeon).", "r²SCAN saddle search and single point, in our DFT code, 3 runs (154 atoms): 166 to 708 s each on 8 vCPUs (AMD EPYC, Intel Xeon).", "single points in HSE06, DD-PBE0, HISS, with the search for lower states, in our DFT code, 6 runs (154 atoms): 538 to 1,378 s each on 16 vCPUs (AMD EPYC, Intel Xeon).", "HSE06 saddle search and single point, in our DFT code, 3 runs (154 atoms): 675 to 762 s each on 16 vCPUs (AMD EPYC).", "r²SCAN relaxation and single point, in our DFT code, 3 runs (154 atoms): 133 to 614 s each on 8 vCPUs (AMD EPYC, Intel Xeon).", "HSE06 relaxation and single point, in our DFT code, 3 runs (154 atoms): 424 to 1,315 s each on 16 vCPUs (AMD EPYC, Intel Xeon).", "the whole cell's rough r²SCAN force constants, by finite differences, in our DFT code, 5 runs (154 atoms): 170 to 208 s each on one H100.", "single point with r²SCAN, then the RPA, in our DFT code, 2 runs (154 atoms): 74 to 77 s each on one H100.", "single points in r²SCAN, HSE06, DD-PBE0, HISS, with the search for lower states, in our DFT code, 2 runs (154 atoms): 40 to 41 s each on one H100."]}